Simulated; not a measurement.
{"formula": "ThAg2P2", "space_group": "P-3m1", "property": "lattice thermal conductivity", "of": {"temperature_K": 300}, "method": {"name": "the phonons' Boltzmann equation with three-phonon, four-phonon and isotope scattering, and wave-like tunnelling between branches, on forces from r²SCAN", "program": "The DFT code, phono3py 4.13 and FourPhonon 1.3, with our own scripts for the force constants", "known_error": "In our test of r²SCAN near 300 K on 44 crystals that are bonded in three dimensions, it lay typically 13% above single crystals' measured values and 50% above polycrystals', and one in ten was off by a factor of 2."}, "notes": ["The crystal is taken as perfectly ordered, and any mixing of its elements on one kind of site, as in a solid solution, would usually lower the conductivity, and greatly if their masses differ widely.", "The conductivity is a mean over directions, for the perfect lattice as it is at 0 K, whether or not that survives to this temperature.", "The force constants were fitted to the forces in 114 randomly displaced supercells, with Born charges found by perturbation theory with r²SCAN.", "The strongest bonds set the cubic forces' share, which says little of a loosely held atom.", "The carriers' medians are weighted by the heat that each mode carries, and that of the free path needn't be the product of the other two. These medians follow whichever modes still carry the heat, so more scattering can raise them.", "Branches are counted from the lowest at each wavevector.", "The phonons' mesh has 3,179 wavevectors, and a listed mode's share of the heat is that of all its equivalent wavevectors together. The modes nearest Γ also stand for the longer waves that the mesh misses, so their shares, and those of the lowest frequencies, depend on the mesh. The four-phonon rates are sampled at random, so the lifetime and share of a mode that is scattered mostly that way can be far off.", "Tunnelling between branches is in the conductivity, and is left out of the shares of the heat and of the medians.", "Wavevectors q are in the reciprocal axes of the conventional cell.", "The vibrations are calculated without spin–orbit coupling, which can shift them with such heavy atoms.", "The remaining notes are on the crystal's structure and ground state.", "The gap in r²SCAN is typically 20 to 30% too narrow, by our tests."], "caution": "Some of these results are doubtful; see the notes after them.", "structure": {"cell": {"a": 4.244, "c": 6.756}, "sites": [["Th", "1a", 0, 0, 0], ["Ag", "2d", "1/3", "2/3", 0.3703], ["P", "2d", "1/3", "2/3", 0.7664]], "relaxed_in": "r²SCAN", "starting_structure": "a guess, made by putting other elements into another crystal's structure, and relaxing or resizing it with learned potentials"}, "values": {"conductivity_W_per_m_K": 2.9, "conductivity_by_axis_W_per_m_K": {"a": 3.1, "b": 3.1, "c": 2.4}, "isotopically_pure_conductivity_W_per_m_K": 2.9, "conductivity_in_100_nm_grains_W_per_m_K": 2.1, "conductivity_by_axis_within_one_100_nm_grain_W_per_m_K": {"a": 2.3, "b": 2.3, "c": 1.7}, "frequency_below_which_heat_is_carried_in_100_nm_grains_cm-1": {"50%": 59, "90%": 120}, "percent_of_heat_by_the_lowest_three_branches_in_100_nm_grains": 61, "lattice_thermal_diffusivity_mm2_per_s": 1.5, "isochoric_heat_capacity_MJ_per_m3_K": 1.85, "heat_carriers": {"median_free_path_nm": 22, "median_speed_km_per_s": 1.9, "median_lifetime_ps": 11, "percent_of_heat_capacity_that_carries_half_the_heat": 1.5}, "frequency_below_which_heat_is_carried_cm-1": {"50%": 48, "90%": 112}, "percent_of_heat_by_frequency_cm-1": {"0 to 25": 20, "25 to 50": 32, "50 to 75": 23, "75 to 100": 9, "100 to 125": 10, "125 to 150": 0, "150 to 175": 0, "175 to 200": 0, "200 to 225": 0, "225 to 250": 2, "over 250": 5}, "percent_of_heat_by_branch": {"1": 19, "2": 24, "3": 27, "4": 4, "5": 6, "6": 1, "7 to 15": 19}, "modes_that_carry_the_most_heat": [{"branch": 3, "at": "q = (1/17, 0, 0)", "equivalent_wavevectors": 6, "frequency_cm-1": 24, "speed_km_per_s": 4.4, "lifetime_ps": 51, "percent_of_heat": 5.1}, {"branch": 2, "at": "q = (1/17, 0, 0)", "equivalent_wavevectors": 6, "frequency_cm-1": 14, "speed_km_per_s": 2.5, "lifetime_ps": 99, "percent_of_heat": 3.2}, {"branch": 3, "at": "q = (0, 0, 1/11)", "equivalent_wavevectors": 2, "frequency_cm-1": 19, "speed_km_per_s": 4.3, "lifetime_ps": 87, "percent_of_heat": 2.4}, {"branch": 3, "at": "q = (0, 1/17, 1/11)", "equivalent_wavevectors": 6, "frequency_cm-1": 29, "speed_km_per_s": 4.1, "lifetime_ps": 29, "percent_of_heat": 2.0}, {"branch": 2, "at": "q = (1/17, 0, 1/11)", "equivalent_wavevectors": 6, "frequency_cm-1": 16, "speed_km_per_s": 2.3, "lifetime_ps": 83, "percent_of_heat": 1.9}, {"branch": 3, "at": "q = (1/17, 1/17, 1/11)", "equivalent_wavevectors": 12, "frequency_cm-1": 44, "speed_km_per_s": 3.9, "lifetime_ps": 16, "percent_of_heat": 1.6}, {"branch": 1, "at": "q = (0, 1/17, 1/11)", "equivalent_wavevectors": 6, "frequency_cm-1": 17, "speed_km_per_s": 2.4, "lifetime_ps": 62, "percent_of_heat": 1.5}, {"branch": 3, "at": "q = (1/17, 0, 1/11)", "equivalent_wavevectors": 6, "frequency_cm-1": 30, "speed_km_per_s": 4.2, "lifetime_ps": 18, "percent_of_heat": 1.3}], "heat_capacity_weighted_anharmonic_linewidth_percent_of_frequency": 2.0, "cubic_forces_at_classical_thermal_displacements_percent_of_harmonic": 20, "four_phonon_percent_of_heat_carrying_phonons_scattering": 33, "tunnelling_percent_of_conductivity": 3}, "ground_state": {"method": "r²SCAN", "program": "dft", "energy_above_hull_meV_per_atom": 2, "magnetic_order": "none"}, "notes_on_the_results": {"notes": ["The conductivity would be 138% higher without four-phonon scattering, and 2% lower in the relaxation-time approximation. The rise without four-phonon scattering is more than those collisions' share suggests, partly since it rests on modes with little other scattering, which are sampled coarsely.", "Our own correction for the longest sound waves, which phono3py's mesh samples poorly, gives 8% of the conductivity.", "The grains' walls are taken to scatter every phonon. The conductivity in grains includes 0.09 W/(m K) of tunnelling, which was calculated again with the walls' scattering added to the modes' widths. The values by axis within one grain include tunnelling.", "Tunnelling isn't calculated again for the mean values without four-phonon scattering and with one isotope of each element, but is held at 0.09 W/(m K).", "By the fitted force constants, the lowest optical mode at Γ is 78 cm⁻¹, moving the atoms mostly perpendicular to c, with 54% of its kinetic energy on Ag and 46% on Th; and the lowest mode of the waves that double the cell, at A, is 36 cm⁻¹, moving the atoms mostly perpendicular to c, with 59% of its kinetic energy on Th, 29% on Ag and 12% on P. Under 40 cm⁻¹ the fit can be off by tens of cm⁻¹, and can hide a weak instability. A mode can be low because its atoms are heavy, so these shares needn't show which atom is held most loosely.", "A separate calculation of its harmonic spectrum, by frozen waves, found no imaginary mode at its own wavevectors."]}, "run_times": {"this_property": ["Drawing of randomly displaced supercells: 1 s on 4 vCPUs (AMD EPYC).", "r²SCAN single point, 106 runs: from 12 s (20 atoms, 2×2×2 k-mesh) to 62 s (30 atoms, 12 k-points) on 4 vCPUs (Intel Xeon), summing to 61 min.", "r²SCAN single point, 12 runs (30 atoms): from 16 s (16 k-points) to 52 s (36 k-points) on 16 vCPUs (Intel Xeon), summing to 5.5 min.", "r²SCAN DFPT permittivity and Born charges with their ground state (5 atoms, 196 k-points, 486-point k-mesh for the density and further k-points of its own for the field's response): 1.7 min on 4 vCPUs (Intel Xeon).", "phono3py and FourPhonon, phonon Boltzmann transport with three-phonon scattering and randomly sampled four-phonon processes, after a fit of force constants to given forces (5 atoms, 3,179 three-phonon q-points): 4.0 min on 16 vCPUs (Intel Xeon).", "Together these used 6.7 vCPU-hours."]}}